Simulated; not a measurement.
{"series": "Adsorption of the compounds MH4 on a free monolayer of WSe₂", "what_changes": "the central atom M", "about": "These values are gathered from the members' own records, and the series may have further members that aren't given here. A pair of members is compared in the methods that have both. The methods disagree on it if two put it in opposite orders, each by more than any stated margin, and it's otherwise too close to tell if one is within that margin. Signs are counted likewise. A percentage is null where the mean size is within the margin. Agreement between methods doesn't show that they're right.", "quantities": [{"quantity": "adsorption energy, in eV", "methods_and_checks": ["Plane-wave PAW DFT, with one adsorbate in a periodic slab's cell. A learned potential proposed the poses, r²SCAN+rVV10 relaxed the best, and the other functionals took its lowest structure, which they relaxed again on metals and left as it was elsewhere, so another form may be lower in them. Each value is for the lowest structure found in which the adsorbate stays whole, counted from the clean slab and the free adsorbate, and is negative for binding. A member that reacted in every start, or in effect in its lowest structure, is missing. Reactions weren't searched for and no barrier was calculated, so a member with no remark on a lower product may be only metastable too. Members can also differ in their cell, as each one's coverage shows, and unlike surfaces in their slab's thickness and in how fully they're ended."], "members": [{"member": "CH4", "note": "0.7 per nm²; no bond to the surface; its class is unchecked against measurements", "r²SCAN+rVV10": -0.12, "rev-vdW-DF2": -0.11, "RPBE-D3": -0.15, "HSE06-D3": -0.18, "ωB97M-V": -0.14}, {"member": "SiH4", "note": "0.7 per nm²; no bond to the surface; its class is unchecked against measurements", "r²SCAN+rVV10": -0.18, "rev-vdW-DF2": -0.18, "RPBE-D3": -0.23, "HSE06-D3": -0.33, "ωB97M-V": -0.23}, {"member": "GeH4", "note": "0.7 per nm²; no bond to the surface; its class is unchecked against measurements", "r²SCAN+rVV10": -0.19, "rev-vdW-DF2": -0.18, "RPBE-D3": -0.25, "HSE06-D3": -0.34, "ωB97M-V": -0.24}], "agreement": {"margin": 0.05, "all methods": {"on_each_member's_sign": {"agree": 3, "disagree": 0}, "on_each_pair's_order": {"agree": 2, "disagree": 0, "too_close_to_tell": 1}}, "rev-vdW-DF2 against r²SCAN+rVV10": {"on_each_member's_sign": {"agree": 3, "disagree": 0}, "on_each_pair's_order": {"agree": 2, "disagree": 0, "too_close_to_tell": 1}, "mean_difference": 0.00667, "mean_absolute_difference_as_percent_of_the_mean_size": 4.1, "mean_absolute_difference_in_changes_between_members_as_percent_of_their_mean_size": null}, "RPBE-D3 against r²SCAN+rVV10": {"on_each_member's_sign": {"agree": 3, "disagree": 0}, "on_each_pair's_order": {"agree": 2, "disagree": 0, "too_close_to_tell": 1}, "mean_difference": -0.0467, "mean_absolute_difference_as_percent_of_the_mean_size": 28.6, "mean_absolute_difference_in_changes_between_members_as_percent_of_their_mean_size": null}, "HSE06-D3 against r²SCAN+rVV10": {"on_each_member's_sign": {"agree": 3, "disagree": 0}, "on_each_pair's_order": {"agree": 2, "disagree": 0, "too_close_to_tell": 1}, "mean_difference": -0.12, "mean_absolute_difference_as_percent_of_the_mean_size": 73.5, "mean_absolute_difference_in_changes_between_members_as_percent_of_their_mean_size": null}, "ωB97M-V against r²SCAN+rVV10": {"on_each_member's_sign": {"agree": 3, "disagree": 0}, "on_each_pair's_order": {"agree": 2, "disagree": 0, "too_close_to_tell": 1}, "mean_difference": -0.04, "mean_absolute_difference_as_percent_of_the_mean_size": 24.5, "mean_absolute_difference_in_changes_between_members_as_percent_of_their_mean_size": null}}}]}